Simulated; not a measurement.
{"formula": "Mn5Sb2", "space_group": "Ibam", "property": "magnetocrystalline anisotropy and orbital moments", "method": {"name": "r²SCAN with spin–orbit coupling, in the projected form, by second variation, summed by tetrahedra, without the spins' canting", "program": "dft", "known_error": "On 20 ferromagnetic metals in our tests, given their measured structures and orders, it had the measured easy direction for 16 and the anisotropy constant within a factor of two for 10, but another order can reverse its sign. r²SCAN has no unique form for spins that can tilt. On 60 random magnets with small cells, in the DFT code but with smearing, older PAW data and coarser k-meshes, the spin–orbit part in its multicollinear form, which we trust less, differed from the projected form's by a median of 21%, and had the other sign for 6."}, "notes": ["These values belong to the calculated collinear order, which may well not be the real one, and another order would have others.", "The anisotropy is for 0 K, and includes the dipolar energy. We haven't tested the orbital moments against measurements.", "The remaining notes are on the crystal's structure and ground state.", "r²SCAN can give a metal moments that are too large, or that the real one lacks, and can choose the wrong order.", "r²SCAN's large moments on Mn made several metals' volumes over 5% too large in our tests."], "structure": {"cell": {"a": 6.727, "b": 12.129, "c": 5.749}, "sites": [["Mn", "4a", 0, 0, 0.25], ["Mn", "8g", 0, 0.2252, 0.25], ["Mn", "8j", 0.2137, 0.387, 0], ["Sb", "8j", 0.2131, 0.6194, 0]], "relaxed_in": "r²SCAN", "starting_structure": "a guess, made by putting other elements into another crystal's structure, and relaxing or resizing it with learned potentials"}, "values": {"anisotropy_constant_MJ_per_m3": 0.23, "anisotropy_energy_meV_per_magnetic_atom": 0.033, "easy_axis": "a", "hard_axis": "b", "direction_is_clear_of_the_k_point_error": true, "spin_magnetisation_T": 0.13, "orbital_moments_μB": {"spins along a": {"Mn1": 0.028, "Mn2": 0.028, "Mn3": 0.024}, "spins along c": {"Mn1": 0.025, "Mn2": 0.028, "Mn3": 0.015}}}, "ground_state": {"method": "r²SCAN", "program": "dft", "energy_above_hull_meV_per_atom": 53, "magnetic_order": "ferrimagnetic"}, "notes_on_the_results": {"notes": ["In the calculated order, spins are parallel out to 2.73 Å, and opposed in all of the Mn2–Mn3 pairs at 2.76 Å and in all of the Mn1–Mn3 pairs at 2.77 Å. An element's sites are numbered as they come in the structure. The real crystal's pattern can be another.", "Spin–orbit coupling is added to the collinear state by second variation. In r²SCAN the spin moments within atomic spheres are Mn1 3.20, Mn2 3.31, Mn3 −4.10, Sb −0.04 μB.", "The easiest direction is a. Spins along c cost 0.0333 meV per magnetic atom more, and along b, the hardest, 0.0670. The barrier between the first two is K = 0.227 MJ/m³, to within about 0.018 from the k-points and how they are summed.", "In meV per magnetic atom, the energy along c less that along a is made of +0.090 from spin–orbit coupling in second variation with smearing, +0.003 from removing the smearing and −0.059 from the dipolar fields between the atoms (without a sample's shape). Half the change in each element's spin–orbit energy is Mn +0.096, Sb −0.001. That splits what two elements cause together equally between them, and would add up to the first part if second order were exact.", "Orbital moments are means over a site's atoms, projected on orthogonalised (Löwdin) atomic orbitals, in second variation, and positive where parallel to the atom's spin.", "The anisotropy field 2|K|/M would be 4.5 T and the hardness 4.19, but no field, magnetic hardness or energy product is given as a value where μ₀M is under 0.2 T.", "The dipolar part is summed over the spin density of the run without spin–orbit coupling. It leaves out each atom's field on itself, taking an atom to be all the points that lie nearest to it. With touching spheres as the atoms, it would be −0.057 meV per magnetic atom, in place of −0.059.", "In its projected form, r²SCAN sees the spin density only along the direction that is being tested, so a tilt of the spins away from that direction has no exchange field. Symmetry lets the spins cant when they lie along some of these directions. The projected form leaves out the energy of that canting, which can exceed the whole anisotropy, and reverse its sign.", "The finest k-mesh has 1,944 points. The directions' energies are summed on it by tetrahedra, which have no smearing but converge more slowly with the k-mesh. The density, the spin and orbital moments and the elements' shares have a Gaussian smearing of 0.1 eV. The PAW data and the cutoff, of 528 eV, are the defaults of the DFT code."]}, "run_times": {"this_property": ["r²SCAN single point (14 atoms, 243 k-points, spin-polarised): 37 s on 8 vCPUs (Intel Xeon).", "NumPy and SciPy, dipolar sum over the spin density: 6 s on 8 vCPUs (Intel Xeon).", "r²SCAN single point with force-theorem magnetic anisotropy, continued from the converged state (14 atoms, 243 k-points, 1,944-point k-mesh for the non-self-consistent bands, spin-polarised): 6.6 min on 8 vCPUs (Intel Xeon).", "Together these used 58 vCPU-minutes."]}}